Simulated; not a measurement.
{"formula": "La5Sn3S", "space_group": "P6_3/mcm", "property": "a calculation that gave no result", "of": {"calculation": "magnetocrystalline anisotropy", "settings": {"functional": "r2SCAN", "self-consistent": false}}, "method": {"name": "magnetocrystalline anisotropy, for the crystal as relaxed in r²SCAN", "program": "dft"}, "caution": "The crystal's structure or ground state is in some doubt; see the notes after the results.", "structure": {"cell": {"a": 9.593, "c": 7.131}, "sites": [["La", "4d", "1/3", "2/3", 0], ["La", "6g", 0.2452, 0, 0.25], ["Sn", "6g", 0.6042, 0, 0.25], ["S", "2b", 0, 0, 0]], "relaxed_in": "r²SCAN", "starting_structure": "a guess, made by putting other elements into another crystal's structure, and relaxing or resizing it with learned potentials"}, "ground_state": {"method": "r²SCAN", "program": "dft", "energy_above_hull_meV_per_atom": 0, "magnetic_order": "ferromagnetic"}, "notes_on_the_results": {"notes": ["The anisotropy is not settled, since the spins' response to spin–orbit coupling could not be solved.", "The remaining notes are on the crystal's structure and ground state.", "DFT often gives a metal weak moments that the real one lacks, so this one's may not be real."]}, "run_times": {"this_calculation": ["r²SCAN single point with force-theorem magnetic anisotropy, stopped by an error (18 atoms, 96 k-points, spin-polarised): 1.7 min on 16 vCPUs (AMD EPYC)."]}}